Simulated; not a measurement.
{"reaction": "Si(OCH3)3(CH2CH2CH3) + Si(OH)(NH2)3 → Si(NH2)3(OSi(OCH3)2(CH2CH2CH3)) + CH3OH", "site": "Si(OH)(NH2)3 stands for a silanol on nitride. The surface is silicon nitride.", "what": "Exchange. It breaks Si–O and H–O, and makes Si–O and H–O.", "about": "In area-selective deposition, unwanted growth often starts at a few sites or flaws of the surface that should stay bare. This is one first reaction at such a site, of a precursor, a fragment of one, an inhibitor, a co-reactant or a by-product. The second reactant is a small molecule that stands for one site of a surface, and its other groups only cap the bonds that would go on into the solid. It's free in the gas, so it lacks the solid's stiffness, crowding and neighbouring sites, and a cap that bends round and binds can set a value or a trend. Each molecule is taken as a monomer, though some dimerise, as many of Al's do. The entropies and rates are those of two free molecules, so they don't give a chance of sticking to a surface. The reaction was listed by rule, so the same pair may react faster in another way, and its molecules may never have been made. A complex may be held by a cap, and needn't be the lowest. Formulas show which atoms were joined at the start, and no multiple bonds.", "method": {"program": "PySCF 2.15.1, in Gaussian basis sets with density fitting. Elements beyond Kr have scalar-relativistic core potentials, and lighter ones no relativity.", "search": "The learned potential OrbMol-v2 searched each molecule's shapes, conformers and spins. It sought the path from random guesses with the bonds half made, and by drawing the free molecules together, and followed each saddle down on both sides. Isomers of one complex are taken to interconvert freely.", "structures": "The lowest few forms of each molecule and the lowest path's saddles were relaxed in ωB97X-D3(BJ), in def2-TZVP with def2-SVP on C and H. So were that path's intermediates, and the reactants' complex and the deepest one where the potential binds them by over 34 kJ/mol, in one whole spin. That functional also gave the harmonic vibrations (by finite differences), the dipoles, the Mayer bond orders and the Hirshfeld charges, whose free atoms are spherical, spin-restricted Hartree–Fock ones.", "energies": "Single points on those structures in def2-TZVPD, with no counterpoise correction. ωB97M-V is the main method, and each molecule has the spin that is lowest in it. Open shells are unrestricted, and so is a singlet saddle, pair's complex or molecule with a partly filled d shell, where ωB97X-D3(BJ) finds that lower. Those states were tested for stability only in that functional, from which the others start. The d⁰ molecules of Cr, Ru and Os were tested too, unless a doubt says otherwise, but are taken as open shells only where all four functionals prefer that by 8 kJ/mol or more, since exact exchange favours it. Other singlet molecules are restricted and untested. r²SCAN has no exact exchange, and usually puts barriers too low. Spin–orbit coupling is left out, but for the levels of free O, OH and halogen atoms, which are from separate first-order PBE0 runs in our DFT code.", "thermal_terms": "Ideal gases at 1 bar, of rigid rotors with unscaled harmonic vibrations, each in one conformer. The entropy of modes under about 100 cm⁻¹ is damped by Grimme's formula. All the methods share these terms.", "rates": "Transition-state theory from the free reactants over each saddle, with Eckart's tunnelling. That is in series with their meeting, as hard spheres 5 Å across, and with the products' parting, by detailed balance with such a meeting (or for a single product, with its falling apart at kT/h). They're forward rates, in the limit of high pressure, with any complex in a steady state. An error of 10 kJ/mol changes one eightfold at 300 °C. The shared entropies' error can be tenfold too, and isn't in the spread."}, "known_errors": ["Against measurements on small molecules, ωB97M-V missed three of our five marks. Its reaction enthalpies are off by 7 kJ/mol on average (8%) in 27 cases with no transition metal, which passed, and by 20 (24%) in 14 with one, which missed. Its 16 rates of abstraction are off threefold on average, which passed. Its 12 other rates are off twentyfold, and their changes between like cases by 106%, which missed. The worst are its only two of transition metals: Ti(NMe2)4 with NH3 is ten million times too slow, for no known reason, and Fe(CO)4 with H2, which changes spin, 20,000 times too fast. Its 20 activation energies are off by 7 kJ/mol (42%), which missed. In that order CCSD(T), which lacks that Ti case, is off by 6%, 16%, elevenfold, eightfold and 21%. Four more cases have no calculated rate. Nearly all the rates are of silanes and germanes, and none is of Mo, W, Ru, Rh or Ir, nor of an exchange between centres, a silylation, an addition to an oxo or a transfer of O.", "In 47 random cases with a rate, most of them small, a separate search from other random starts gave one over ten times higher in 1 (2%), by 300,000 times, and over ten times lower in 2.", "DFT refines only the potential's lowest saddle for a stage, unless that fails. ", "No site's model was checked against a measurement on a surface. So a small difference between two sites may be chance."], "molecules": {"Si(OCH3)3(CH2CH2CH3)": {"spin": "singlet", "reacting_bonds": ["Si–O 1.64 Å, order 1.21"], "charges_e": ["Si +0.51"], "dipole_D": 1.36, "symmetry_number": 1}, "Si(OH)(NH2)3": {"spin": "singlet", "reacting_bonds": ["H–O 0.96 Å, order 0.94"], "dipole_D": 1.44, "symmetry_number": 1}, "Si(NH2)3(OSi(OCH3)2(CH2CH2CH3))": {"spin": "singlet", "reacting_bonds": ["Si–O 1.62 Å, order 1.20"], "charges_e": ["Si +0.52"], "dipole_D": 1.41, "symmetry_number": 1}, "CH3OH": {"spin": "singlet", "reacting_bonds": ["H–O 0.96 Å, order 0.98"], "dipole_D": 1.78, "symmetry_number": 1}}, "reaction_enthalpy_at_298_K_kJ_mol": {"ωB97M-V": -27.1, "PW6B95-D3(BJ)": -29.2, "PBE0-D3(BJ)": -29.1, "r²SCAN-D4": -26.9, "range": "2.3 kJ/mol, 8% of their mean size", "signs": "agree"}, "of_which_zero_point_kJ_mol": 0.6, "reaction_entropy_at_298_K_J_mol_K": -28.0, "ωB97M-V_reaction_free_energy_at_1_bar_kJ_mol": {"100 °C": -16.3, "200 °C": -12.9, "300 °C": -9.4, "400 °C": -5.8}, "paths": [{"whole_spin": "singlet", "tries": 224, "path": "The lowest found. A lower one may exist.", "stages": [{"saddle_between": "the reactants' complex and the products' complex, by descents on the potential, whose saddle is like this one", "imaginary_mode_cm-1": "813i", "enthalpy_over_the_free_reactants_at_298_K_kJ_mol": {"ωB97M-V": 68.4, "PW6B95-D3(BJ)": 70.5, "PBE0-D3(BJ)": 66.0, "r²SCAN-D4": 62.0, "range": "8.5 kJ/mol, 13% of their mean size", "signs": "agree"}, "of_which_zero_point_kJ_mol": 0.2, "entropy_at_298_K_J_mol_K": -227.1, "parting": ["Si–O 1.85 Å, order 0.72", "H–O 1.28 Å, order 0.35"], "forming": ["Si–O 1.89 Å, order 0.73", "H–O 1.14 Å, order 0.56"], "charge_on_the_first_reactants_atoms_e": 0.04, "structure_Å": "C 0.00 0.00 0.00; H -0.91 0.49 0.38; H -0.27 -0.49 -0.95; H 0.73 0.79 -0.23; C 0.56 -1.00 1.01; H 1.49 -1.44 0.62; H 0.83 -0.46 1.93; C -0.44 -2.12 1.35; H -0.05 -2.71 2.20; H -1.38 -1.68 1.70; Si -0.79 -3.36 -0.01; O -0.57 -5.10 0.58; C -1.21 -6.20 -0.08; H -1.09 -7.10 0.55; H -2.28 -5.97 -0.20; H -0.76 -6.37 -1.07; O -2.48 -3.51 0.05; C -3.18 -3.75 1.24; H -4.19 -4.11 1.00; H -2.69 -4.51 1.88; H -3.29 -2.82 1.84; O -0.75 -2.95 -1.63; C -1.85 -2.49 -2.38; H -1.47 -2.16 -3.36; H -2.35 -1.63 -1.89; H -2.60 -3.28 -2.53; N 1.30 -4.97 -2.59; H 1.85 -5.28 -3.38; H 0.36 -4.74 -2.90; Si 2.02 -3.84 -1.51; N 2.28 -2.20 -1.96; H 2.95 -2.00 -2.69; H 1.48 -1.59 -2.00; N 3.59 -4.48 -1.24; H 3.71 -5.47 -1.11; H 4.26 -3.94 -0.71; O 1.04 -3.80 -0.18; H 0.50 -4.86 0.27"}], "lowest_complexes_found": [{"what": "the products' complex", "enthalpy_over_the_free_reactants_at_298_K_kJ_mol": {"ωB97M-V": -60.3, "PW6B95-D3(BJ)": -58.8, "PBE0-D3(BJ)": -64.5, "r²SCAN-D4": -63.5, "range": "5.7 kJ/mol, 9% of their mean size", "signs": "agree"}, "entropy_at_298_K_J_mol_K": -183.6, "parting": ["Si–O 4.28 Å, order 0.00", "H–O 3.45 Å, order 0.00"], "forming": ["Si–O 1.62 Å, order 1.17", "H–O 0.98 Å, order 0.91"], "charge_on_the_first_reactants_atoms_e": -0.02}, {"what": "the reactants' complex", "enthalpy_over_the_free_reactants_at_298_K_kJ_mol": {"ωB97M-V": -34.1, "PW6B95-D3(BJ)": -30.1, "PBE0-D3(BJ)": -35.9, "r²SCAN-D4": -35.0, "range": "5.8 kJ/mol, 17% of their mean size", "signs": "agree"}, "entropy_at_298_K_J_mol_K": -176.8, "parting": ["Si–O 1.64 Å, order 1.12", "H–O 0.97 Å, order 0.92"], "forming": ["Si–O 3.77 Å, order 0.00", "H–O 1.94 Å, order 0.04"], "charge_on_the_first_reactants_atoms_e": 0.08}]}], "rates": {"°C": [100, 200, 300, 400], "log10_rate_constant_cm3_per_molecule_and_s": {"ωB97M-V": [-27.7, -25.6, -24.2, -23.1], "PW6B95-D3(BJ)": [-28.0, -25.8, -24.4, -23.3], "PBE0-D3(BJ)": [-27.3, -25.3, -23.9, -22.9], "r²SCAN-D4": [-26.8, -24.9, -23.6, -22.6], "range": [1.2, 0.9, 0.8, 0.7]}, "ωB97M-V_log10_chance_per_collision": [-18.1, -16.1, -14.7, -13.7], "ωB97M-V_limited_at_300_°C_by": "a saddle", "ωB97M-V_tunnelling_factor_at_the_highest_saddle": [1.6, 1.3, 1.2, 1.1]}, "run_times": ["search over shapes, conformers and spins, with the learned potential OrbMol-v2, 2 runs (26 to 32 atoms): 118 to 244 s each on 16 vCPUs (AMD EPYC).", "ωB97X-D3(BJ) relaxations and vibrations, and single points in four functionals, in PySCF, 2 runs (12 to 26 atoms): 212 to 1,726 s each on 8 vCPUs (AMD EPYC).", "search over shapes, conformers and spins, with the learned potential OrbMol-v2, 2 runs (6 to 12 atoms): 12 to 25 s each on 4 vCPUs (AMD EPYC, Intel Xeon).", "ωB97X-D3(BJ) relaxations and vibrations, and single points in four functionals, in PySCF (32 atoms): 4,233 s on 16 vCPUs (AMD EPYC).", "ωB97X-D3(BJ) relaxations and vibrations, and single points in four functionals, in PySCF (6 atoms): 31 s on 4 vCPUs (AMD EPYC).", "search for a reaction's path, with the learned potential OrbMol-v2, 2 runs (38 atoms): 3,007 to 3,598 s each on 16 vCPUs (AMD EPYC).", "ωB97X-D3(BJ) saddle search and vibrations, and single points in four functionals, in PySCF (38 atoms): 4,019 s on 32 vCPUs (AMD EPYC).", "ωB97X-D3(BJ) relaxation of a complex, its vibrations, and single points in four functionals, in PySCF, 2 runs (38 atoms): 4,584 to 4,613 s each on 32 vCPUs (Intel Xeon)."]}